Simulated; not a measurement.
{"formula": "Ag3Mg2P5O16", "space_group": "P2/c", "property": "Bader charges", "method": {"name": "r²SCAN, with Bader's analysis of the density", "program": "our DFT code", "known_error": "In our tests on over 100 crystals, our DFT code's and VASP's mean charges of an element differed by 0.01 e in the median, and by about 0.3 e at most, in perchlorates, where our DFT code's match a calculation with all the electrons."}, "notes": ["Sites are numbered by element in the order of the structure's list, and are given only where an element's atoms differ by 0.05 e or more.", "A Bader charge is not an oxidation state: in a salt it's usually smaller, and in an alloy it also counts how the atoms share the space.", "Our own script averages the atoms' charges, and gives any maximum of the density on a bond between two like atoms of a non-metal or metalloid to those atoms.", "The remaining notes are on the crystal's structure and ground state.", "r²SCAN puts Cu's and Ag's filled d levels too high, so such a compound's gap is typically 0.8 to 1.5 eV too narrow, and can close."], "structure": {"cell": {"a": 5.227, "b": 6.905, "c": 18.795, "beta": 89.59}, "sites": [["Ag", "2e", 0, 0.0143, 0.25], ["Ag", "4g", 0.248, 0.3431, 0.4683], ["Mg", "4g", 0.236, 0.1802, 0.908], ["P", "2f", 0.5, 0.7323, 0.25], ["P", "4g", 0.2543, 0.4738, 0.6311], ["P", "4g", 0.2648, 0.1212, 0.0833], ["O", "4g", 0.0152, 0.4251, 0.8875], ["O", "4g", 0.0831, 0.0186, 0.6195], ["O", "4g", 0.1619, 0.21, 0.015], ["O", "4g", 0.2814, 0.3003, 0.1412], ["O", "4g", 0.3067, 0.4107, 0.7115], ["O", "4g", 0.3469, 0.1563, 0.803], ["O", "4g", 0.4621, 0.0541, 0.4247], ["O", "4g", 0.4618, 0.3943, 0.5832]], "relaxed_in": "r²SCAN", "starting_structure": "a guess, made by putting other elements into another crystal's structure, and relaxing or resizing it with learned potentials"}, "values": {"mean_charges_e": {"Ag": 0.73, "Mg": 1.79, "P": 3.88, "O": -1.57}, "charges_of_unlike_sites_e": {"O1": -1.56, "O2": -1.57, "O3": -1.57, "O4": -1.61, "O5": -1.61, "O6": -1.56, "O7": -1.56, "O8": -1.55}, "mean_basin_volumes_Å3": {"Ag": 20.6, "Mg": 4.7, "P": 2.8, "O": 15.1}}, "ground_state": {"method": "r²SCAN", "program": "our DFT code", "energy_above_hull_meV_per_atom": 3, "magnetic_order": "none"}, "notes_on_the_results": {"notes": ["The basins leave out 4% of the cell, where the density is under 0.001 electrons per bohr³."]}, "run_times": {"this_property": ["Our DFT code, r²SCAN single point with Bader charges (52 atoms, 60 k-points): 39 s on 16 vCPUs (AMD EPYC)."]}}